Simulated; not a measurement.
{"formula": "Hg2B12H12", "space_group": "P2_1/c", "property": "Bader charges", "method": {"name": "r²SCAN, with Bader's analysis of the density", "program": "our DFT code", "known_error": "In our tests on over 100 crystals, our DFT code's and VASP's mean charges of an element differed by 0.01 e in the median, and by about 0.3 e at most, in perchlorates, where our DFT code's match a calculation with all the electrons."}, "notes": ["Sites are numbered by element in the order of the structure's list, and are given only where an element's atoms differ by 0.05 e or more.", "A Bader charge is not an oxidation state: in a salt it's usually smaller, and in an alloy it also counts how the atoms share the space.", "Our own script averages the atoms' charges, and gives any maximum of the density on a bond between two like atoms of a non-metal or metalloid to those atoms.", "The values leave out spin–orbit coupling.", "The remaining notes are on the crystal's structure and ground state.", "The gap in r²SCAN is typically 20 to 30% too narrow, by our tests."], "structure": {"cell": {"a": 6.962, "b": 10.193, "c": 9.976, "beta": 128.1}, "sites": [["Hg", "4e", 0.0905, 0.114, 0.0592], ["B", "4e", 0.0916, 0.0782, 0.3984], ["B", "4e", 0.1024, 0.5947, 0.9148], ["B", "4e", 0.1399, 0.1401, 0.5821], ["B", "4e", 0.1606, 0.6357, 0.1126], ["B", "4e", 0.1841, 0.0118, 0.7166], ["B", "4e", 0.3047, 0.0011, 0.5998], ["H", "4e", 0.1614, 0.1381, 0.3325], ["H", "4e", 0.1726, 0.6631, 0.8564], ["H", "4e", 0.2749, 0.7309, 0.1925], ["H", "4e", 0.285, 0.2344, 0.6642], ["H", "4e", 0.316, 0.0221, 0.8676], ["H", "4e", 0.4814, 0.5055, 0.8296]], "relaxed_in": "r²SCAN", "starting_structure": "a guess, made by putting other elements into another crystal's structure, and relaxing or resizing it with learned potentials"}, "values": {"mean_charges_e": {"Hg": 0.54, "B": 0.51, "H": -0.6}, "charges_of_unlike_sites_e": {"B1": 0.54, "B2": 0.61, "B3": 0.11, "B4": 0.56, "B5": 0.62, "B6": 0.6, "H1": -0.62, "H2": -0.62, "H3": -0.62, "H4": -0.48, "H5": -0.62, "H6": -0.62}, "mean_basin_volumes_Å3": {"Hg": 28.4, "B": 6.7, "H": 10.6}}, "ground_state": {"method": "r²SCAN", "program": "our DFT code", "energy_above_hull_meV_per_atom": 0, "magnetic_order": "none"}, "notes_on_the_results": {"notes": ["The basins leave out 5% of the cell, where the density is under 0.001 electrons per bohr³.", "The remaining notes are on the crystal's structure and ground state.", "The crystal's relaxation began in space group P1 with 52 atoms in the primitive cell, and ended within 0.03 Å of the higher symmetry of space group P2_1/c."]}, "run_times": {"this_property": ["Our DFT code, r²SCAN single point with Bader charges (52 atoms, 72 k-points): 26 s on 16 vCPUs (AMD EPYC)."]}}